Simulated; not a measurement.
{"film": "amorphous In–Ga–Zn oxide (In:Ga:Zn = 10:1:1)", "defect": "one H in an oxygen vacancy", "series": "Single H atoms in oxygen vacancies in amorphous In–Ga–Zn oxide (In:Ga:Zn = 10:1:1), from site to site", "method": "Plane-wave PAW DFT in our DFT code, at the one k-point (¼, ¼, ¼) and at the film's own fixed lattice. r²SCAN found the structures, with the middle of a smooth cutoff at 330 eV in the searches and then at 540 eV. HSE06, DD-PBE0 and HISS are single points at those structures, at 510 eV. DD-PBE0 has 1/ε∞ = 0.25 of exact exchange, by the film's calculated ε∞, and HISS is a double range-separated hybrid. An even number of electrons was relaxed without spin, and then tested for a lower magnetic state in r²SCAN, but in the hybrids only at saddles with a narrow gap. \"HSE06, relaxed\" is no single point, but has each structure converged again in HSE06. At each charge DFT relaxed starting structures about the site, and for a full shell that stayed there a learned potential proposed more. The lowest form at the site was taken, which needn't be the lowest in the cell. Where hops were searched, it then settled, step by step, into any lower minimum that it reaches with its electrons kept, either over less than 0.2 eV or, if that minimum is no hop away, by a way no higher than its lowest hop. Values are for the settled form unless they say otherwise. Only forms with the H on metal were searched, and a hydroxyl beside trapped electrons may lie lower. Further electrons count as the defect's if a metal within 4.2 Å of the H has a good share of them, so their trap may be a new bond beside it. Some starts at −1 moved metals or an O by 1 to 3 Å to make room for one, and how fast such a form arises is unknown. The learned potential followed up only the first round of those starts, and only where that gave a new or lower form. A hop moves an O or H by over 1.5 Å to another site, or changes what an H is bonded to. It keeps any trapped electrons at every minimum and saddle on its way, and in r²SCAN has a barrier back of at least 0.15 eV. Its barrier is r²SCAN's highest saddle over the start, with no zero-point energy or correction for images. Where it has several, those within 0.1 eV of that one were tested too, and some lower ones, as where its prefactor is large. Its rate adds the waiting time over any of them that lengthens the wait by a quarter or more in some method. An untested one may still be the slowest. A rate is along that one way, and counts no time in any minimum but the start. A hop's end may fall further. A single hop may be undone, so these aren't the activation energies of diffusion. Climbing-image nudged elastic bands (NEBs) ran towards the likeliest neighbouring minima. A saddle was sought at each hump, and any that converged was relaxed down both sides, until saddles, or NEBs with no hump, joined the two ends, or a few rounds had run. The lowest hops found are given, with each sort of end in turn. Rates are from harmonic transition-state theory with quantum modes and no thermal expansion, times Skodje and Truhlar's tunnelling factor for a parabolic barrier. A prefactor is one saddle's rate divided by exp(−barrier/kT), so it includes the zero-point energy, which the barrier leaves out. Every method's rate has r²SCAN's prefactor, in which any other mode within 15 cm⁻¹ of zero counts as 15. The modes are the whole cell's, at the lower cutoff. Structures and charges are r²SCAN's. In, Ga and Zn count as bonded to O within 2.65, 2.35 and 2.5 Å, and to H within 2.45, 2.2 and 2.25. A bond to O is broken or made if it passes that by 0.15 Å on both sides. Coordinates are in Å from the O, the vacant site, the H or the middle of two H.", "film's_making": "The film is modelled by 7 cubic, periodic and stoichiometric cells of 177 atoms, with no surface and no hydrogen of their own. A learned potential cooled each from a melt, at 30 K/ps from 1,900 to 700 K, at no pressure. Most compositions were cooled more slowly, but those like this one then tend to crystallise. 1 more of this film's cells was dropped for beginning to crystallise. r²SCAN relaxed the cells to zero pressure, though a cube keeps a shear stress of about 1 GPa, and aged them: it put a vacancy (neutral, and +2) or a proton at each O, or a hydride beside each metal atom, relaxed, undid that and relaxed again, and kept any form that was over 0.04 eV lower with no O–O or metal–metal bond. A wider search can still find lower ones. A sputtered or ALD film isn't made so, and its structure may differ.", "known_errors": "At 34 sites r²SCAN's search was repeated with twice the effort and another seed. Of their 50 lowest barriers, 37 stayed within 0.05 eV. The rest moved by a median of 24%, and three several-fold, mostly as the defect began in another form. At the full cutoff and with opposite finite differences, 12 hops' r²SCAN prefactors moved by 0.08 of a decade (root mean square; 20%), but the harmonic approximation itself wasn't tested. Converged again in cells eight times as large, in r²SCAN at the lower cutoff, 61 barriers moved by 0.10 eV (root mean square; 12% of their mean), and most where the defect rearranges the film widely. Nine more had saddles whose filled level lay over r²SCAN's conduction edge or within 0.3 eV of it, and at least four of those ionised. Even with their electrons kept at the defect, the nine fell by 25% on average (17% in HSE06 at those structures), and two by over 75%. At the same structures, 31 r²SCAN barriers differed in VASP by 0.05 eV (root mean square; 6%). Against the RPA at the same structures, 36 barriers of defects with H were on average 12% lower in r²SCAN, and 7 to 8% in HSE06 and DD-PBE0, while HISS's scattered by 12%. For 24 of bare vacancies, the root mean square difference was 5% in HSE06 and DD-PBE0, 10% in r²SCAN and 14% in HISS.", "lab_check": "We found no measured barrier or rate that is known to be this defect's, so these values are unchecked. Models of films' anneals and transistors' drift that were built on like calculations have missed their tests against measurements.", "cell": {"atoms": "In60 Ga6 Zn6 O105", "side_Å": 13.31, "film's_density_g/cm³": 6.57}, "site": "cell 6, site 133 (In4), an O that was chosen at random, apart from its cell's others", "charges": [{"charge": "+1", "start": {"vacant_O_site_in_the_perfect_film": {"its_metals_(and_how_many_O_each_has)": "In at 2.09 Å (5 O), In at 2.13 Å (5 O), In at 2.22 Å (6 O), In at 2.60 Å (6 O)", "Bader_charge_e": -1.29, "electron's_potential_energy_over_the_mean_at_O_eV": 0.02}, "hydrogen_is": "H on metal", "hydrogen": [{"nearest_O_Å": 2.721, "its_metals": "In at 1.95 Å (4 O), In at 2.02 Å (4 O)", "Bader_charge_e": -0.49}]}, "search": "36 relaxations at neighbouring places, 23 NEBs and 27 saddles", "ionising": "It can give electrons to the conduction band, as it becomes a hydroxyl. In r²SCAN the lowest such way found has its top 1.20 eV over the start. That is only an upper bound, and has no rate, since the band lies well over its true edge at this k-point.", "hops": [{"hop": "from H on metal to a hydroxyl", "saddles_on_the_way": 1, "H_moves_Å": [3.04], "film's_change": {"furthest_move": "O by 0.57 Å", "move_over_0.5_Å": "1 O and 1 In", "bonds_broken": "1 In–O", "bonds_made": "1 In–O"}, "saddle": {"its_unstable_mode_moves_most": "H", "hydrogen": [{"nearest_O_Å": 1.485, "its_metals": "In at 1.92 Å (4 O), In at 2.25 Å (4 O)", "Bader_charge_e": -0.03}], "atoms_within_3.5_Å_of_the_moving_H_xyz": "H 0.00 0.00 0.00; O -1.20 0.29 -0.83; In 1.43 -0.64 1.12; In -0.60 2.17 0.07; In -2.68 -0.56 0.41; O -1.76 1.40 1.63; O 2.59 -0.65 -0.98; O -1.54 -2.05 1.28; O 0.61 2.55 -1.58; In -1.08 -0.51 -2.84; In 2.23 1.01 -2.23; O 0.85 -0.34 3.22; O -1.24 -2.46 -2.14", "imaginary_wavenumber_cm⁻¹": 1056}, "end": {"hydrogen_is": "a hydroxyl", "hydrogen": [{"nearest_O_Å": 0.973, "next_O_Å": 2.31, "between_those_O_Å": 2.91, "nearest_O's_metals": "In at 2.19 Å (6 O), In at 2.21 Å (6 O), In at 2.35 Å (4 O)", "Bader_charge_e": 0.57}], "trapped_electrons": {"of_the_highest_filled_level": "In with 4 O has 17% (and gains 0.54 e), In with 4 O has 16% (and gains 0.54 e)", "closest_of_those_metals": "In–In at 2.98 Å, against 3.65 in the perfect film"}}, "end_over_the_start_eV": {"r²SCAN": -0.21, "HSE06": -0.3, "DD-PBE0": -0.29, "HISS": -0.17, "HSE06, relaxed": -0.31}, "barrier_eV": {"r²SCAN": 1.19, "HSE06": 1.22, "DD-PBE0": 1.23, "HISS": 1.41, "HSE06, relaxed": 1.21}, "barrier's_range_across_methods": {"eV": 0.22, "percent_of_their_mean": 18}, "repeats": [{"method": "Exact exchange with RPA correlation in our DFT code, on r²SCAN's orbitals, with a screening cutoff of 200 eV and at the same k-point and structures. The program warns of so coarse a mesh, but in one InGaZnO₄ cell a 2×2×2 one moved a level and two barriers by under 0.01 eV (about 1% of a barrier).", "barrier_eV": 1.3}], "zero-point_change_eV": -0.04, "rates": {"100 °C": {"prefactor_THz": 75.0, "log10_of_the_rate_per_second": {"r²SCAN": -2.2, "HSE06": -2.6, "DD-PBE0": -2.8, "HISS": -5.2, "HSE06, relaxed": -2.5}, "range_in_decades": 3.0, "H's_rate_over_D's": 2.5}, "250 °C": {"prefactor_THz": 40.0, "log10_of_the_rate_per_second": {"r²SCAN": 2.2, "HSE06": 1.8, "DD-PBE0": 1.7, "HISS": 0.0, "HSE06, relaxed": 1.9}, "range_in_decades": 2.2, "H's_rate_over_D's": 1.8}, "400 °C": {"prefactor_THz": 32.0, "log10_of_the_rate_per_second": {"r²SCAN": 4.6, "HSE06": 4.4, "DD-PBE0": 4.3, "HISS": 2.9, "HSE06, relaxed": 4.4}, "range_in_decades": 1.7, "H's_rate_over_D's": 1.6}}}, {"hop": "from H on metal to a hydroxyl", "saddles_on_the_way": 1, "H_moves_Å": [2.15], "film's_change": {"furthest_move": "In by 0.48 Å", "bonds_broken": "2 In–O and 1 Zn–O", "bonds_made": "1 In–O"}, "saddle": {"its_unstable_mode_moves_most": "H", "hydrogen": [{"nearest_O_Å": 1.494, "its_metals": "In at 2.14 Å (4 O), In at 2.22 Å (4 O), In at 2.27 Å (5 O)", "Bader_charge_e": -0.13}], "atoms_within_3.5_Å_of_the_moving_H_xyz": "H 0.00 0.00 0.00; O -0.20 0.86 1.21; In -1.25 0.40 -1.69; In 0.65 -2.03 -0.61; In 1.14 1.97 -0.04; O -0.07 -1.94 1.43; In -1.74 -0.75 1.82; O -2.63 -0.17 -0.17; O -0.87 2.48 -0.86; O 2.54 0.99 1.22; In -2.00 2.40 0.98; In 1.34 0.29 3.00", "imaginary_wavenumber_cm⁻¹": 1329}, "end": {"hydrogen_is": "a hydroxyl", "hydrogen": [{"nearest_O_Å": 0.98, "next_O_Å": 1.89, "between_those_O_Å": 2.77, "nearest_O's_metals": "In at 2.18 Å (5 O), In at 2.37 Å (6 O), In at 2.50 Å (7 O), In at 2.58 Å (6 O)", "Bader_charge_e": 0.56}], "trapped_electrons": {"of_the_highest_filled_level": "In with 4 O has 17% (and gains 0.60 e), In with 4 O has 15% (and gains 0.48 e)", "closest_of_those_metals": "In–In at 2.96 Å, against 3.65 in the perfect film"}}, "end_over_the_start_eV": {"r²SCAN": 0.05, "HSE06": -0.11, "DD-PBE0": -0.1, "HISS": -0.05, "HSE06, relaxed": -0.12}, "barrier_eV": {"r²SCAN": 1.27, "HSE06": 1.28, "DD-PBE0": 1.29, "HISS": 1.5, "HSE06, relaxed": 1.28}, "barrier's_range_across_methods": {"eV": 0.22, "percent_of_their_mean": 17}, "zero-point_change_eV": -0.04, "rates": {"100 °C": {"prefactor_THz": 190.0, "log10_of_the_rate_per_second": {"r²SCAN": -2.9, "HSE06": -3.0, "DD-PBE0": -3.2, "HISS": -5.9, "HSE06, relaxed": -3.0}, "range_in_decades": 3.0, "H's_rate_over_D's": 3.8}, "250 °C": {"prefactor_THz": 66.0, "log10_of_the_rate_per_second": {"r²SCAN": 1.5, "HSE06": 1.5, "DD-PBE0": 1.4, "HISS": -0.6, "HSE06, relaxed": 1.5}, "range_in_decades": 2.1, "H's_rate_over_D's": 2.0}, "400 °C": {"prefactor_THz": 47.0, "log10_of_the_rate_per_second": {"r²SCAN": 4.1, "HSE06": 4.1, "DD-PBE0": 4.0, "HISS": 2.5, "HSE06, relaxed": 4.1}, "range_in_decades": 1.7, "H's_rate_over_D's": 1.7}}}, {"hop": "H moves among the metals", "saddles_on_the_way": 1, "H_moves_Å": [3.76], "film's_change": {"furthest_move": "O by 1.48 Å", "move_over_0.5_Å": "2 O", "bonds_broken": "2 In–O and 1 Zn–O", "bonds_made": "1 In–O"}, "saddle": {"its_unstable_mode_moves_most": "H", "hydrogen": [{"nearest_O_Å": 2.329, "its_metals": "In at 1.71 Å (3 O), In at 2.15 Å (5 O)", "Bader_charge_e": -0.35}], "atoms_within_3.5_Å_of_the_moving_H_xyz": "H 0.00 0.00 0.00; In -0.95 -1.12 -0.88; In 1.74 0.45 1.18; O 0.35 2.08 0.99; O 0.28 -0.34 2.49; O 0.21 -0.47 -2.59; O 2.53 0.71 -0.73; In -1.27 1.10 2.16; O -2.02 -1.82 0.84; In 1.70 1.28 -2.58; In -0.74 3.31 -0.34", "imaginary_wavenumber_cm⁻¹": 263}, "end": {"hydrogen_is": "H on metal", "hydrogen": [{"nearest_O_Å": 2.322, "its_metals": "In at 1.73 Å (4 O)", "Bader_charge_e": -0.34}]}, "end_over_the_start_eV": {"r²SCAN": 1.24, "HSE06": 1.25, "DD-PBE0": 1.26, "HISS": 1.34, "HSE06, relaxed": 1.25}, "barrier_eV": {"r²SCAN": 2.08, "HSE06": 2.12, "DD-PBE0": 2.13, "HISS": 2.24, "HSE06, relaxed": 2.09}, "barrier's_range_across_methods": {"eV": 0.16, "percent_of_their_mean": 7}, "zero-point_change_eV": -0.02, "rates": {"100 °C": {"prefactor_THz": 39.0, "log10_of_the_rate_per_second": {"r²SCAN": -14.6, "HSE06": -15.1, "DD-PBE0": -15.1, "HISS": -16.7, "HSE06, relaxed": -14.7}, "range_in_decades": 2.1, "H's_rate_over_D's": 1.1}, "250 °C": {"prefactor_THz": 44.0, "log10_of_the_rate_per_second": {"r²SCAN": -6.4, "HSE06": -6.8, "DD-PBE0": -6.8, "HISS": -7.9, "HSE06, relaxed": -6.5}, "range_in_decades": 1.5, "H's_rate_over_D's": 1.2}, "400 °C": {"prefactor_THz": 48.0, "log10_of_the_rate_per_second": {"r²SCAN": -1.9, "HSE06": -2.2, "DD-PBE0": -2.2, "HISS": -3.1, "HSE06, relaxed": -2.0}, "range_in_decades": 1.2, "H's_rate_over_D's": 1.2}}}]}], "note_on_the_runs": "A run of rough relaxations has up to four, with the time of all and the steps of the longest.", "run_times": ["rough r²SCAN relaxations of a search, in our DFT code, 9 runs (177 atoms): 273 to 487 s each on 8 vCPUs (AMD EPYC, Intel Xeon).", "rough r²SCAN bands, with their saddles and descents, in our DFT code, 23 runs (177 atoms): 85 to 1,927 s each on 8 vCPUs (AMD EPYC, Intel Xeon).", "r²SCAN saddle search and single point, in our DFT code, 4 runs (177 atoms): 229 to 247 s each on 8 vCPUs (AMD EPYC).", "single points in HSE06, DD-PBE0, HISS, with the search for lower states, in our DFT code, 6 runs (177 atoms): 762 to 7,072 s each on 16 vCPUs (AMD EPYC, Intel Xeon).", "HSE06 saddle search and single point, in our DFT code, 3 runs (177 atoms): 777 to 1,253 s each on 16 vCPUs (AMD EPYC).", "r²SCAN relaxation and single point, in our DFT code, 3 runs (177 atoms): 191 to 832 s each on 8 vCPUs (AMD EPYC, Intel Xeon).", "HSE06 relaxation and single point, in our DFT code, 3 runs (177 atoms): 540 to 981 s each on 16 vCPUs (AMD EPYC, Intel Xeon).", "the whole cell's rough r²SCAN force constants, by finite differences, in our DFT code, 4 runs (177 atoms): 14,376 to 22,969 s each on 4 vCPUs (AMD EPYC, Intel Xeon).", "single point with r²SCAN, then the RPA, in our DFT code, 2 runs (177 atoms): 345 to 353 s each on one H100."]}